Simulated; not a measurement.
{"formula": "Ba4CuInS6", "space_group": "P2_1/c", "property": "Bader charges", "method": {"name": "r²SCAN+rVV10, with Bader's analysis of the density", "program": "our DFT code", "known_error": "In our tests on over 100 crystals, our DFT code's and VASP's mean charges of an element differed by 0.01 e in the median, and by about 0.3 e at most, in perchlorates, where our DFT code's match a calculation with all the electrons."}, "notes": ["Sites are numbered by element in the order of the structure's list, and are given only where an element's atoms differ by 0.05 e or more.", "A Bader charge is not an oxidation state: in a salt it's usually smaller, and in an alloy it also counts how the atoms share the space.", "Our own script averages the atoms' charges, and gives any maximum of the density on a bond between two like atoms of a non-metal or metalloid to those atoms.", "The remaining notes are on the crystal's structure and ground state.", "r²SCAN+rVV10 puts Cu's and Ag's filled d levels too high, so such a compound's gap is typically 0.6 to 1.1 eV too narrow, and can close."], "values": {"mean_charges_e": {"Ba": 1.47, "Cu": 0.4, "In": 1.23, "S": -1.25}, "charges_of_unlike_sites_e": {"S1": -1.32, "S2": -1.3, "S3": -1.2, "S4": -1.16, "S5": -1.26, "S6": -1.27}, "mean_basin_volumes_Å3": {"Ba": 26.8, "Cu": 15.6, "In": 17.5, "S": 31.4}}, "structure": {"cell": {"a": 8.782, "b": 8.787, "c": 17.661, "beta": 105.22}, "sites": [["Ba", "4e", 0.0921, 0.2486, 0.4562], ["Ba", "4e", 0.2146, 0.0835, 0.711], ["Ba", "4e", 0.2597, 0.5663, 0.7834], ["Ba", "4e", 0.3914, 0.74, 0.0402], ["Cu", "4e", 0.1102, 0.6593, 0.3596], ["In", "4e", 0.4481, 0.1228, 0.1324], ["S", "4e", 0.005, 0.1864, 0.2725], ["S", "4e", 0.0921, 0.6246, 0.9287], ["S", "4e", 0.1889, -0.0012, 0.0986], ["S", "4e", 0.3227, 0.4975, 0.3999], ["S", "4e", 0.4099, 0.1236, 0.5708], ["S", "4e", 0.4812, 0.6872, 0.2263]], "relaxed_in": "r²SCAN+rVV10", "starting_structure": "a guess, made by putting other elements into another crystal's structure, and relaxing or resizing it with learned potentials"}, "ground_state": {"method": "r²SCAN+rVV10", "program": "our DFT code", "energy_above_hull_meV_per_atom": 0, "magnetic_order": "none"}, "run_times": {"this_property": ["Our DFT code, r²SCAN+rVV10 single point with Bader charges (48 atoms, 36 k-points): 64 s on 16 vCPUs (AMD EPYC)."]}}